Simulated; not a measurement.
{"formula": "HfGa2Al", "space_group": "I-4m2", "property": "plasma frequency and Fermi velocity", "method": {"name": "r²SCAN", "program": "The DFT code and BoltzTraP2 26.3.1", "known_error": "In our tests on 28 metals, its plasma frequencies missed the measured ones by 13% in the median and were mostly too high, most of all in the magnets Fe and FeSn, at 1.7 and 2.6 times the measured."}, "notes": ["BoltzTraP2 interpolated the bands from 278 irreducible k-points. The sums over the Fermi surface are at 300 K, without spin–orbit coupling. The plasma frequency is Drude's, unscreened. All electrons are taken to have one mean free path λ, which isn't calculated. Correlations that make electrons heavier are left out."], "structure": {"cell": {"a": 3.861, "c": 9.032}, "sites": [["Hf", "2a", 0, 0, 0], ["Ga", "2b", 0, 0, 0.5], ["Ga", "2c", 0, 0.5, 0.25], ["Al", "2d", 0, 0.5, 0.75]], "relaxed_in": "r²SCAN", "starting_structure": "a guess, made by putting other elements into another crystal's structure, and relaxing or resizing it with learned potentials"}, "values": {"plasma_frequency_eV": 5.33, "rms_fermi_velocity_1e5_m_per_s": 8.54, "resistivity_times_mean_free_path_1e-16_ohm_m2": 15.2, "lowest_plasma_frequency_eV": 4.91, "highest_plasma_frequency_eV": 5.53, "resistivity_times_mean_free_path_along_best_axis_1e-16_ohm_m2": 14.6, "resistivity_times_mean_free_path_along_worst_axis_1e-16_ohm_m2": 16.6}, "ground_state": {"method": "r²SCAN", "program": "dft", "energy_above_hull_meV_per_atom": 0, "magnetic_order": "none"}, "notes_on_the_results": {"notes": ["The plasma frequency is 5.53 eV in the ab plane and 4.91 along c, with a root mean square of 5.33. On their own k-mesh, these sums have 0.25 states per eV and atom at the Fermi level.", "The resistivity times λ is 14.6 × 10⁻¹⁶ Ω m² in the ab plane and 16.6 along c, with a harmonic mean of 15.2."]}, "run_times": {"this_property": ["r²SCAN single point with band energies, 3 runs (4 atoms, 600 k-points): from 10 s (bands at 108 k-points) to 19 s (bands at 320 k-points) on 4 vCPUs, summing to 43 s.", "BoltzTraP2, band interpolation and Boltzmann transport, 2 runs (4 atoms, 3 bands): 7 s (278 irreducible k-points) and 8 s (108 irreducible k-points) on 4 vCPUs (AMD EPYC).", "Together these used 3.9 vCPU-minutes."]}}